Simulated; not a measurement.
{"series": "Local modes of C_O–Y_Hf in Hf₀.₅Zr₀.₅O₂ in hafnia's polar orthorhombic form, with Hf and Zr in alternate (001) planes, by charge", "what_changes": "the charge", "about": "These values are gathered from the members' own records, and the series may have further members that aren't given here. A pair of members is compared in the methods that have both. The methods disagree on it if two put it in opposite orders, each by more than any stated margin, and it's otherwise too close to tell if one is within that margin. Signs are counted likewise. A percentage is null where the mean size is within the margin. Agreement between methods doesn't show that they're right.", "quantities": [{"quantity": "the harmonic wavenumber of the highest local vibrational mode of the defect's light atoms and their neighbours, in cm⁻¹", "methods_and_checks": ["Plane-wave PAW DFT in VASP, by finite displacements, in cells of 64 to 224 sites. Each method relaxes the defect itself, on one fixed lattice. A mode counts as local only outside the host's phonon bands, so a defect with none may still vibrate faster than one whose mode lies in a gap between them. Another method's value is for the mode that is highest in r²SCAN, though it may not be that method's own highest. It's r²SCAN's value times their ratio, which may be from a smaller cell or fewer k-points. A small v is a vacancy. For modes of heavier atoms, r²SCAN passed a check against 45 measured lines in semiconductors, with none in an oxide. It found no mode for one. Its harmonic values of the rest were 2.0% off on average and 9% at worst, and its changes between defects in one host were 8% off, with the right sign in 269 of the 270 that were over 3%. HSE06 was about 2% off, and PBEsol and RPBE 3 to 4% too low."], "members": [{"member": "-1", "note": "In r²SCAN it lies 8% above the host's phonon bands. The light atom with the largest share is C (82%), which is nearest to O at 1.58 Å and Zr at 2.11 Å.", "r²SCAN": 847.0, "HSE06": 852.0, "PBEsol": 824.0, "RPBE": 834.0}, {"member": "+1", "note": "In r²SCAN it lies 20% above the host's phonon bands. The light atom with the largest share is C (79%), which is nearest to O at 1.50 Å and O at 1.50 Å.", "r²SCAN": 943.0, "HSE06": 978.0, "PBEsol": 944.0, "RPBE": 929.0}], "agreement": {"margin": 10.0, "all methods": {"on_each_member's_sign": {"agree": 2, "disagree": 0}, "on_each_pair's_order": {"agree": 1, "disagree": 0}}, "HSE06 against r²SCAN": {"on_each_member's_sign": {"agree": 2, "disagree": 0}, "on_each_pair's_order": {"agree": 1, "disagree": 0}, "mean_difference": 20.0, "mean_absolute_difference_as_percent_of_the_mean_size": 2.2, "mean_absolute_difference_in_changes_between_members_as_percent_of_their_mean_size": 31.2}, "PBEsol against r²SCAN": {"on_each_member's_sign": {"agree": 2, "disagree": 0}, "on_each_pair's_order": {"agree": 1, "disagree": 0}, "mean_difference": -11.0, "mean_absolute_difference_as_percent_of_the_mean_size": 1.3, "mean_absolute_difference_in_changes_between_members_as_percent_of_their_mean_size": 25.0}, "RPBE against r²SCAN": {"on_each_member's_sign": {"agree": 2, "disagree": 0}, "on_each_pair's_order": {"agree": 1, "disagree": 0}, "mean_difference": -13.5, "mean_absolute_difference_as_percent_of_the_mean_size": 1.5, "mean_absolute_difference_in_changes_between_members_as_percent_of_their_mean_size": 1.0}}}]}